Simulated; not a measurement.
{"property": "nucleation of a metal on a surface: a small cluster, flat against heaped", "metal": "Pd", "atoms": 5, "substrate": "bare β-Si₃N₄(0001)", "series": ["Pd clusters on bare β-Si₃N₄(0001), by the number of atoms", "Clusters of 5 atoms on bare β-Si₃N₄(0001), by the metal", "Clusters of 5 Pd atoms, by the substrate"], "slab": "The slab was cut from the bulk crystal, with five atomic planes. Its lowest layers are held at the bulk's places, and their cut bonds are capped with H. Its top was annealed with the learned potential PET-MAD-S 1.6, and r²SCAN+rVV10 then chose among several forms. Its cell has 123 atoms. This is the cleaved face, whose threefold Si and twofold N atoms have states in the gap. The crystal's own narrow channels run straight through the slab, to its held back. So a structure in which the slab's atoms have moved far can count some of that gain as binding.", "method": "Plane-wave PAW DFT, with a dipole correction, a 2×2 k-mesh and 0.03 eV of Gaussian smearing, from which the energies are extrapolated to none. r²SCAN+rVV10 (cutoff 510 eV) chose the structures. PBEsol (510 eV) and rev-vdW-DF2 (510 eV) relaxed those again wherever they give a value, with no wider search. All are on r²SCAN+rVV10's lattice. In the DFT code each final energy had a search for lower electronic states with collinear spins, which doesn't try every magnetic order. There is no spin–orbit, zero-point or thermal term, and no vibrations were calculated. The free atom is in each method's lowest state, which needn't be the real atom's.", "search": "The learned potentials PET-MAD-S v1.6.0 and PET-OMat-S v1.0.0 (with D3) and a third one relaxed 490 random, grown and altered starts, and any that split or came within 4.3 Å of its periodic image was dropped. r²SCAN+rVV10 at 450 eV on a 1×1 k-mesh shifted off Γ began to relax 22 of their low structures, and went on with 5, of which 2 had the full settings. A potential also chose some of the relaxations' steps, but every structure here ends on DFT's own forces (at most 0.06 eV/Å, or 0.08 in the other relaxed methods).", "definitions": "A cluster is heaped if an atom sits on top of others, or stands over 1.2 Å above one and clearly further from the slab, so an upright one counts. Any other is called flat, and can be tilted, puckered or even three-dimensional. Either may be a saddle. One under which a bond of the slab has parted counts apart, as reacted. Reactions, alloying and defects weren't searched for. But for their difference, the energies are of the lower of flat and heaped, and a positive binding is a gain.", "known_errors": "This method missed our own marks against measurements. In r²SCAN+rVV10, dimers' binding on metals had a median error of 47% (0.09 eV; always guessing the measured median gives 34%), too strong in 6 of 14, with the right sign in 10 of 11 changes over 0.1 eV. Lone atoms' binding, nearly all on metals, had a median error of 26% (0.53 eV; always guessing the measured median gives 15%), too strong in 21 of 26, with the right sign in 48 of 62 changes over 0.1 eV. Whether the flat cluster of six is the lower gave the observed wetting in 50 of 59 pairs, and wrongly said 'wets' in 9 and 'does not wet' in 0, while guessing that metals alone are wetted gets 50. No nitride, silica or passivated face was among these. A search of twice the effort from another seed, on 25 random pairs of this sort, ended over 0.1 eV lower for 8 of 129 structures and as much higher for 1 (by at most 1.2 eV, or 11% of that one's binding against free atoms). It found 6 forms that the first hadn't, and missed 3. With a denser mesh (and a metal one layer thicker) or a wider sheet, the binding per atom of 12 clusters of four against free atoms moved by at most 0.09 eV (2%). Heaped less flat moved by at most 0.11 eV (10% of its mean size), but for one case whose new search missed the lowest heap, by 2.0 eV.", "doubts": ["Bulk Pd is magnetic in r²SCAN+rVV10, which the real metal isn't."], "energies_eV": {"heaped less flat, for the whole cluster (positive if flat is lower)": {"r²SCAN+rVV10": 1.74, "PBEsol": 1.92, "rev-vdW-DF2": 1.82}, "binding per atom, against lone adatoms": {"r²SCAN+rVV10": -0.07, "PBEsol": -0.21, "rev-vdW-DF2": -0.1}, "binding of the last atom, against a lone adatom": {"r²SCAN+rVV10": -0.22, "PBEsol": -0.32, "rev-vdW-DF2": -0.16}, "energy per atom over the bulk metal": {"r²SCAN+rVV10": 0.18, "PBEsol": 0.13, "rev-vdW-DF2": 0.08}, "binding per atom, against free atoms": {"r²SCAN+rVV10": 4.26, "PBEsol": 4.31, "rev-vdW-DF2": 3.95}, "binding against two clusters, of 3 and 2 atoms": {"r²SCAN+rVV10": -0.68, "PBEsol": -0.66, "rev-vdW-DF2": -0.63}}, "agreement_on_the_sign": {"heaped less flat, for the whole cluster (positive if flat is lower)": "all 3 methods agree", "binding per atom, against lone adatoms": "all 3 methods agree"}, "structures_in_r²SCAN+rVV10": {"surface_cell_ang": [[13.16, 0.0], [-6.58, 11.4]], "flat": {"shape": "planar", "raised_atoms": 0, "distances_between_neighbours_ang": [2.61, 2.72, 2.97, 3.01], "each_atom's_nearest_in_the_slab_ang": ["N 2.05, Si 2.31", "N 2.03, Si 2.32", "N 2.23, N 2.28, Si 2.32", "N 2.20, N 2.21, Si 2.32", "N 2.14, Si 2.31"], "heights_over_the_clean_slab's_highest_atom_but_H_ang": [1.2, 1.2, 0.72, 0.73, 0.75], "largest_move_of_a_slab_atom_but_H_ang": 0.37, "bader_charge_e": -0.57, "atoms'_Hirshfeld_moments_muB": [0.0, 0.0, 0.0, 0.0, 0.0], "moment_of_the_cell_muB": 0.0, "highest_filled_and_lowest_empty_level_on_the_mesh_from_the_vacuum_eV": [-5.05, -4.16], "binding_within_the_cluster_lifted_off_and_frozen_eV": 4.93, "binding_of_that_frozen_cluster_to_the_slab_eV": 16.39, "distance_to_its_periodic_image_ang": 5.5, "atoms_from_its_middle_ang": ["Pd 1.39 -0.45 0.28", "Pd -2.32 0.76 0.28", "Pd -1.66 3.66 -0.20", "Pd 3.54 -2.43 -0.19", "Pd -0.94 -1.54 -0.17"], "nearest_slab_atoms_ang": ["N -1.10 1.63 -1.08", "N 1.60 -1.94 -1.11", "N -2.71 -2.26 -1.14", "N 5.54 -2.35 -1.13", "N -2.70 5.39 -1.13", "Si 0.60 1.22 -1.11", "Si 0.35 -3.18 -1.14", "Si 0.31 4.31 -1.21", "Si 3.15 -4.49 -1.18", "Si -3.35 -0.72 -1.18", "Si -2.31 4.55 -2.58", "Si 4.62 -2.31 -2.61", "N -0.60 4.24 -2.70", "N 3.55 -3.68 -2.69", "N -3.03 2.95 -2.60", "N 3.63 -0.88 -2.63", "Si 1.92 -1.06 -2.62", "Si -2.02 1.58 -2.61", "N -0.55 -3.30 -2.62", "N 1.10 0.47 -2.62", "N -3.01 0.15 -2.65", "N 1.38 -4.63 -0.92", "N 1.32 2.83 -0.93", "Si -2.30 -3.13 -2.55", "N -5.15 1.93 -1.12", "N 3.76 1.48 -1.14"]}, "heaped": {"shape": "three-dimensional", "raised_atoms": 1, "distances_between_neighbours_ang": [2.55, 2.69, 2.69, 2.7, 2.79, 2.79, 2.8], "each_atom's_nearest_in_the_slab_ang": ["N 2.19, Si 2.26", "N 2.40, N 2.40, N 2.43, Si 2.55, Si 2.57, Si 2.58", "N 2.17, Si 2.26", "N 3.70", "N 2.18, Si 2.26"], "heights_over_the_clean_slab's_highest_atom_but_H_ang": [1.19, 0.03, 1.2, 2.58, 1.2], "largest_move_of_a_slab_atom_but_H_ang": 0.36, "bader_charge_e": -0.45, "atoms'_Hirshfeld_moments_muB": [0.0, 0.0, 0.0, 0.0, 0.0], "moment_of_the_cell_muB": 0.0, "highest_filled_and_lowest_empty_level_on_the_mesh_from_the_vacuum_eV": [-4.66, -3.98], "binding_within_the_cluster_lifted_off_and_frozen_eV": 8.51, "binding_of_that_frozen_cluster_to_the_slab_eV": 11.08, "distance_to_its_periodic_image_ang": 9.1, "atoms_from_its_middle_ang": ["Pd 2.36 0.62 -0.05", "Pd 0.00 0.00 -1.21", "Pd -0.66 -2.33 -0.04", "Pd 0.02 0.00 1.34", "Pd -1.72 1.71 -0.04"], "nearest_slab_atoms_ang": ["N -1.96 -1.41 -1.51", "N -0.25 2.37 -1.51", "N 2.16 -0.99 -1.51", "Si 1.43 2.11 -1.47", "Si -2.56 0.18 -1.46", "Si 1.09 -2.31 -1.46", "N 1.99 1.41 -2.98", "Si 2.68 -0.19 -2.93", "Si -1.21 2.42 -2.93", "Si -1.53 -2.26 -2.93", "N -2.24 1.02 -2.98", "N 0.21 -2.45 -2.98", "N 4.57 2.34 -1.43", "N -4.35 2.80 -1.43", "N -0.28 -5.17 -1.43", "N 2.15 3.75 -1.23", "N -4.35 -0.01 -1.23", "N 2.15 -3.76 -1.23"]}}, "lone_adatom": {"binding_against_the_free_atom_eV": {"r²SCAN+rVV10": 4.34, "PBEsol": 4.52, "rev-vdW-DF2": 4.05}, "in_r²SCAN+rVV10": {"each_atom's_nearest_in_the_slab_ang": ["N 2.20, N 2.34, N 2.45, Si 2.46, Si 2.47"], "heights_over_the_clean_slab's_highest_atom_but_H_ang": [0.21], "largest_move_of_a_slab_atom_but_H_ang": 0.29, "bader_charge_e": 0.11, "atoms'_Hirshfeld_moments_muB": [0.0], "moment_of_the_cell_muB": 0.0, "highest_filled_and_lowest_empty_level_on_the_mesh_from_the_vacuum_eV": [-6.0, -3.95]}}, "free_atom's_unpaired_electrons": {"r²SCAN+rVV10": 0.0, "PBEsol": 0.0, "rev-vdW-DF2": 0.0, "HSE06+D3(BJ)": 0.0}, "bulk_metal_cohesive_energy_eV": {"r²SCAN+rVV10": 4.44, "PBEsol": 4.44, "rev-vdW-DF2": 4.02}, "clean_slab_in_r²SCAN+rVV10": {"band_edges_from_the_vacuum_on_a_3x3_mesh_through_Gamma_eV": [-6.19, -3.34]}, "other_runs": "Those of the lone adatom, the clean slab and the other references are in this pair's record of two atoms, and each smaller cluster's in its own.", "run_times": ["relaxations with a learned potential, and not DFT, 5 runs (128 atoms): 1 to 29 s each on one shared H100.", "search for a cluster's structures on the learned potential PET-MAD-S v1.6.0 (128 atoms): 1,295 s on 8 vCPUs (AMD EPYC).", "search for a cluster's structures on the learned potential PET-OMat-S v1.0.0 (128 atoms): 476 s on 8 vCPUs (Intel Xeon).", "r²SCAN+rVV10 points of a first look at a cluster, in the DFT code, 11 runs (128 atoms): 110 to 417 s each on 8 vCPUs (AMD EPYC, AMD EPYC 9755, Intel Xeon).", "r²SCAN+rVV10 points of a first look at a cluster (first steps chosen on PET-OMat-S v1.0.0, corrected to them), in the DFT code, 6 runs (128 atoms): 142 to 469 s each on 8 vCPUs (AMD EPYC 9755, Intel Xeon).", "r²SCAN+rVV10 points of a first look at a cluster (first steps chosen on PET-MAD-S v1.6.0, corrected to them), in the DFT code, 5 runs (128 atoms): 132 to 168 s each on 8 vCPUs (AMD EPYC 9755).", "r²SCAN+rVV10 points that relax a cluster (first steps chosen on PET-MAD-S v1.6.0, corrected to them), in the DFT code (128 atoms): 526 s on 8 vCPUs (Intel Xeon).", "r²SCAN+rVV10 points that relax a cluster, in the DFT code, 3 runs (128 atoms): 86 to 577 s each on 8 vCPUs (Intel Xeon).", "r²SCAN+rVV10 points that relax a cluster (first steps chosen on PET-OMat-S v1.0.0, corrected to them), in the DFT code (128 atoms): 303 s on 8 vCPUs (Intel Xeon).", "r²SCAN+rVV10 points that relax a cluster, with the search for lower states, in the DFT code, 2 runs (128 atoms): 481 to 602 s each on 16 vCPUs (Intel Xeon).", "PBEsol points that relax a cluster, with the search for lower states, in the DFT code, 2 runs (128 atoms): 165 to 397 s each on 16 vCPUs (AMD EPYC, Intel Xeon).", "rev-vdW-DF2 points that relax a cluster, with the search for lower states, in the DFT code, 2 runs (128 atoms): 171 to 498 s each on 16 vCPUs (AMD EPYC, Intel Xeon).", "r²SCAN+rVV10 single points of a cluster lifted off its slab, with the search for lower states, in the DFT code, 2 runs (5 atoms): 520 to 869 s each on 8 vCPUs (Intel Xeon)."]}